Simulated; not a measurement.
{"material": "Pm-3m MgAg(110) on P6₃/mmc GaSe(0001)", "family": "metals on semiconductors and insulators", "design": {"substrate": "GaSe P6_3/mmc", "film": "MgAg", "fit": 1}, "method": "One abrupt interface between two stoichiometric slabs in vacuum, at 0 K, with the film strained to the substrate. Indices are on the axes of each space group's standard setting. Each crystal was relaxed beforehand in r²SCAN+rVV10 in VASP. The learned potential PET-MAD ranked its faces and endings, and with D3 chose the arrangement, and but for magnetic metals and some other magnets set the film's thinning and inner displacements and each slab's far face, which DFT holds as they are. r²SCAN+rVV10 in our DFT code (PAW, 480 eV, dipole correction) relaxed up to 6 Å on each side of the interface, and the same atoms of each slab alone, for up to three pairs of endings. The values are those of the pair with the highest work of separation less the cost of its two cuts, which is the potential's less what the bare slabs gain in DFT. Band edges are those of the unstrained bulk crystals in HSE06, plus any spin–orbit shift from r²SCAN in VASP, lined up by the atoms' potentials in each slab's middle, and followed to the interface along any field there.", "check_against_measurements": {"summary": "The barriers were compared with published measurements on 249 pairs, whatever face was measured and with a pair's two barriers related by its measured gap, and were 0.45 eV off for electrons and 0.53 for holes (root mean square), with the largest misses on wide gaps. Their differences between two substrates under one metal beat predicting none, though for electrons only narrowly without the gaps of over 5 eV, but those between two metals on one substrate didn't: they were 0.44 eV off against 0.38, though 70% of those measured at 0.2 eV or more had the right sign. The works were compared with those of 62 pairs, mostly from liquid drops on ceramics or glass and then raised by 28% (the median by which the solid metals' calculated surface energies exceed their liquids' measured surface tensions), and were 0.76 J/m² too high on average, most of all on nitrides, SiC and diamond, and their differences were worse than predicting none (1.04 against 0.54 J/m²). The dipole is unchecked. Where two metals' barriers were calculated to differ by 0.65 eV or more, the measured difference was typically a third of that, so a ranking of metals is the calculation's, and may not hold in real contacts. The 25 electron barriers that were calculated at 0.6 eV or less, with 1.5 eV or more for holes, were 0.5 eV too low on average. About a fifth of the library was added after this comparison: most of its magnets, ordered alloys and semimetals, every crystal of over 24 atoms, and those with Pr, Nd or a noble gas. Eleven electron barriers with those metals, seven of them Cr's, were then 0.77 eV off, or 0.43 without Cr on BN, which was 2.2 eV too low. Three more were stopped unfinished.", "properties": {"electron barrier": {"bar": "missed, with an error in a change of substrate of 0.63 eV, against a bar of 0.40 and 1.31 for predicting no change", "least_change_taken_as_resolved": "0.65 eV"}, "hole barrier": {"bar": "missed, with an error in a change of substrate of 0.80 eV, against a bar of 0.40 and 1.71 for predicting no change", "least_change_taken_as_resolved": "0.8 eV"}}, "failed": {"a barrier's change between two metals on one substrate": "an error of 0.44 eV, against a bar of 0.40 and 0.38 for predicting no change", "work of separation": "an error in a change of 1.04 J/m², against a bar of 0.45 and 0.54 for predicting no change"}}, "known_limit": "Against measurements of liquid metals on crystals with a gap, this method's works of separation did worse than predicting no change. They are those of ideal, clean faces, and can be many times the measured ones, above all on diamond, SiC and nitrides.", "warnings": ["Nothing tests how far the two crystals would react in time, or whether this interface could be grown. Other faces, endings or oxygen contents can give very different values."], "caution": "Some of these results are doubtful; see the notes after them.", "substrate": {"formula": "GaSe", "space_group": "P6_3/mmc", "lattice_lengths_A": [3.757, 3.757, 16.024], "face": "(0001)", "cells_in_the_ending": 1, "outer_planes_before_relaxing": "Se, Ga at 1.2 Å", "on_the_relaxed_bare_face": "each element's outermost atom lies at a depth of 0.0 Å for Se and 1.2 Å for Ga", "hse06_gap_eV": 1.79, "r2scan_rvv10_gap_without_spin_orbit_coupling_eV": 1.41, "spin_orbit_coupling_included": true, "bare_ionisation_energy_eV": 5.44, "bare_electron_affinity_eV": 3.64}, "film": {"formula": "MgAg", "space_group": "Pm-3m", "lattice_lengths_A": [3.286, 3.286, 3.286], "face": "(110)", "cells_in_the_ending": 1, "outer_planes_before_relaxing": "MgAg, MgAg at 2.3 Å", "on_the_relaxed_bare_face": "each element's outermost atom lies at a depth of 0.0 Å for Mg and 0.2 Å for Ag", "note": "The lattice lengths are the unstrained crystal's, and the bare levels the strained film's.", "bare_work_function_eV": 4.21}, "fit": "4 cells of MgAg(110) on 5 of GaSe(0001), with [001] along [1-100], in 61.1 Å² and 100 atoms; the film is strained by +1.1% and −1.0% in the plane and +0.4% along its normal", "values": {"electron_barrier_eV": 0.26, "hole_barrier_eV": 1.53, "work_of_separation_J_per_m2": 0.36, "shortest_distance_across_A": 2.84, "interface_dipole_eV": 0.31}, "standard_errors": {"electron_barrier_eV": 0.2, "hole_barrier_eV": 0.2, "interface_dipole_eV": 0.2}, "definitions": {"electron_barrier_eV": "The substrate's conduction edge less the Fermi level.", "hole_barrier_eV": "The Fermi level less the substrate's valence edge.", "work_of_separation_J_per_m2": "The energy to part the interface into two relaxed slabs, with the film still strained.", "shortest_distance_across_A": "The shortest distance between an atom of the substrate and one of the film.", "interface_dipole_eV": "How far joining raises the film's levels against the substrate's, from where a common vacuum level puts them.", "standard_errors": "Rough allowances for tied endings, a field in a slab, charge in r²SCAN's bands or a semimetal's gap on the k-mesh. They aren't statistical, and leave out the method's own error."}, "search": ["the learned potential PET-MAD, with D3's dispersion, relaxed 32 placings, and has a work of separation of 0.53 J/m² for this one", "GaSe ends, before relaxing and in one cell of its face, in Se, Ga at 1.2 Å", "MgAg ends, before relaxing and in one cell of its face, in MgAg, MgAg at 2.3 Å"], "other_endings": [], "bonding": "shortest distance across 2.84 Å (Mg–Se, the film's atom first); contacts within 1.17 times their covalent radii and 0.7 Å of both atoms' shortest: Mg–Se 4.9 per nm² at 2.84–2.97 Å", "structure": {"cell_A": [[0.0, 6.508, 0.0], [-9.394, -3.254, 0.0], [0.0, 0.0, 46.08]], "symbols": "Se Ga Ga Se Se Ga Ga Se Se Ga Ga Se Se Ga Ga Se Se Ga Ga Se Se Ga Ga Se Se Ga Ga Se Se Ga Ga Se Se Ga Ga Se Se Ga Ga Se Se Ga Ga Se Se Ga Ga Se Se Ga Ga Se Se Ga Ga Se Se Ga Ga Se Mg Ag Mg Ag Mg Ag Mg Ag Mg Ag Mg Ag Mg Ag Mg Ag Mg Ag Mg Ag Mg Ag Mg Ag Mg Ag Mg Ag Mg Ag Mg Ag Mg Ag Mg Ag Mg Ag Mg Ag", "substrate_atoms": 60, "positions_from_the_learned_potential_A": [[-7.52, 2.17, 6.54], [-5.64, 1.09, 7.7], [-5.64, 1.08, 10.15], [-7.52, 2.17, 11.31], [-5.64, 1.08, 14.57], [-7.52, 2.17, 15.73], [-7.52, 2.17, 18.16], [-5.64, 1.08, 19.32], [-7.52, 2.17, 22.58], [-5.64, 1.08, 23.73], [-5.64, 1.04, 26.2], [-7.54, 2.17, 27.37], [-3.76, 2.17, 6.54], [-1.88, 1.09, 7.7], [-1.88, 1.08, 10.15], [-3.76, 2.17, 11.31], [-1.88, 1.08, 14.57], [-3.76, 2.17, 15.73], [-3.76, 2.17, 18.16], [-1.88, 1.08, 19.32], [-3.76, 2.17, 22.58], [-1.87, 1.08, 23.73], [-1.85, 1.04, 26.2], [-3.75, 2.17, 27.33], [-5.64, -1.08, 6.54], [-3.76, 4.34, 7.7], [-3.76, 4.34, 10.15], [-5.64, -1.08, 11.31], [-3.76, 4.34, 14.57], [-5.64, -1.08, 15.73], [-5.64, -1.08, 18.16], [-3.76, 4.34, 19.32], [-5.64, -1.08, 22.58], [-3.76, 4.34, 23.71], [-3.75, 4.37, 26.16], [-5.62, -1.11, 27.42], [-0.0, 2.17, 6.54], [-7.52, -2.17, 7.7], [-7.51, -2.17, 10.15], [0.0, 2.17, 11.31], [-7.52, -2.17, 14.57], [0.0, 2.17, 15.73], [0.0, 2.17, 18.16], [-7.52, -2.17, 19.32], [0.0, 2.17, 22.58], [-7.51, -2.17, 23.71], [-7.48, -2.17, 26.16], [-9.35, -1.09, 27.38], [-1.88, 5.43, 6.54], [-0.0, 4.34, 7.7], [-9.39, 1.08, 10.15], [-1.88, 5.42, 11.31], [0.0, 4.34, 14.57], [-1.88, 5.42, 15.73], [-1.88, 5.42, 18.16], [0.0, 4.34, 19.32], [-1.88, 5.42, 22.58], [-0.0, 4.34, 23.72], [-0.01, 4.33, 26.17], [-1.88, 5.4, 27.42], [-3.72, -0.92, 39.54], [-1.38, 3.96, 39.34], [-1.37, 5.58, 37.11], [-3.72, 3.96, 37.18], [-3.72, -0.92, 34.83], [-1.37, 3.96, 34.83], [-1.37, 5.58, 32.59], [-3.72, 3.95, 32.47], [-3.72, -0.91, 30.2], [-1.39, 3.97, 30.36], [-8.42, 2.33, 39.54], [-6.07, 0.7, 39.34], [-6.07, 2.33, 37.11], [-8.41, 0.7, 37.18], [-8.42, 2.33, 34.83], [-6.07, 0.7, 34.83], [-6.07, 2.34, 32.56], [-8.41, 0.7, 32.46], [-8.39, 2.33, 30.15], [-6.08, 0.68, 30.39], [-3.72, 2.33, 39.54], [-1.38, 0.7, 39.34], [-1.37, 2.33, 37.11], [-3.72, 0.7, 37.18], [-3.72, 2.33, 34.83], [-1.37, 0.7, 34.83], [-1.37, 2.34, 32.57], [-3.72, 0.71, 32.48], [-3.73, 2.32, 30.14], [-1.37, 0.68, 30.39], [-8.42, -0.92, 39.54], [-6.07, 3.96, 39.34], [-6.07, -0.92, 37.11], [-8.41, -2.55, 37.18], [-8.42, -0.92, 34.83], [-6.07, 3.96, 34.83], [-6.07, -0.93, 32.59], [-8.42, -2.55, 32.46], [-8.45, -0.92, 30.15], [-6.06, 3.98, 30.36]], "relaxed_positions_A": [[-7.52, 2.17, 6.54], [-5.64, 1.09, 7.7], [-5.64, 1.08, 10.15], [-7.52, 2.17, 11.31], [-5.64, 1.08, 14.57], [-7.52, 2.17, 15.73], [-7.52, 2.17, 18.16], [-5.64, 1.08, 19.32], [-7.52, 2.17, 22.58], [-5.64, 1.09, 23.74], [-5.65, 1.07, 26.18], [-7.54, 2.19, 27.35], [-3.76, 2.17, 6.54], [-1.88, 1.09, 7.7], [-1.88, 1.08, 10.15], [-3.76, 2.17, 11.31], [-1.88, 1.08, 14.57], [-3.76, 2.17, 15.73], [-3.76, 2.17, 18.16], [-1.88, 1.08, 19.32], [-3.76, 2.17, 22.58], [-1.87, 1.09, 23.74], [-1.87, 1.07, 26.18], [-3.76, 2.19, 27.32], [-5.64, -1.08, 6.54], [-3.76, 4.34, 7.7], [-3.76, 4.34, 10.15], [-5.64, -1.08, 11.31], [-3.76, 4.34, 14.57], [-5.64, -1.08, 15.73], [-5.64, -1.08, 18.16], [-3.76, 4.34, 19.32], [-5.64, -1.08, 22.58], [-3.76, 4.34, 23.72], [-3.76, 4.37, 26.14], [-5.62, -1.09, 27.37], [-0.0, 2.17, 6.54], [-7.52, -2.17, 7.7], [-7.51, -2.17, 10.15], [0.0, 2.17, 11.31], [-7.52, -2.17, 14.57], [0.0, 2.17, 15.73], [0.0, 2.17, 18.16], [-7.52, -2.17, 19.32], [0.0, 2.17, 22.58], [-7.51, -2.17, 23.73], [-7.5, -2.15, 26.16], [-9.37, -1.07, 27.35], [-1.88, 5.43, 6.54], [-0.0, 4.34, 7.7], [-9.39, 1.08, 10.15], [-1.88, 5.42, 11.31], [0.0, 4.34, 14.57], [-1.88, 5.42, 15.73], [-1.88, 5.42, 18.16], [0.0, 4.34, 19.32], [-1.88, 5.42, 22.58], [-0.0, 4.34, 23.73], [-0.01, 4.35, 26.16], [-1.89, 5.42, 27.37], [-3.73, -0.94, 39.63], [-1.38, 3.94, 39.43], [-1.37, 5.57, 37.2], [-3.72, 3.94, 37.27], [-3.72, -0.94, 34.92], [-1.37, 3.94, 34.92], [-1.37, 5.57, 32.63], [-3.72, 3.93, 32.54], [-3.72, -0.94, 30.24], [-1.38, 3.95, 30.38], [-8.42, 2.31, 39.63], [-6.07, 0.69, 39.43], [-6.07, 2.31, 37.2], [-8.42, 0.69, 37.27], [-8.42, 2.31, 34.92], [-6.07, 0.69, 34.92], [-6.07, 2.32, 32.6], [-8.42, 0.69, 32.53], [-8.39, 2.31, 30.18], [-6.07, 0.66, 30.39], [-3.73, 2.31, 39.63], [-1.38, 0.69, 39.43], [-1.37, 2.31, 37.2], [-3.72, 0.69, 37.27], [-3.72, 2.31, 34.92], [-1.37, 0.69, 34.92], [-1.37, 2.32, 32.61], [-3.72, 0.7, 32.55], [-3.72, 2.31, 30.16], [-1.37, 0.67, 30.39], [-8.42, -0.94, 39.63], [-6.07, 3.94, 39.43], [-6.07, -0.94, 37.2], [-8.42, -2.57, 37.27], [-8.42, -0.94, 34.92], [-6.07, 3.94, 34.92], [-6.07, -0.94, 32.63], [-8.42, -2.57, 32.54], [-8.45, -0.94, 30.18], [-6.07, 3.96, 30.38]], "largest_force_eV_per_A": 0.013}, "notes_on_the_results": {"warnings": ["The Fermi level has reached r²SCAN's own conduction band, whose carriers hold it back, so the barriers are less sure. The edges are read just behind the relaxed atoms."]}, "run_times": ["structure search with the learned potential PET-MAD and D3 (100 atoms): 111 s on 16 vCPUs (AMD EPYC).", "r²SCAN+rVV10 potentials and edges of a bulk crystal in our DFT code (8 atoms): 7 s on 16 vCPUs (Intel Xeon).", "HSE06 band edges of a bulk crystal in our DFT code (8 atoms): 7 s on 16 vCPUs (AMD EPYC).", "r²SCAN+rVV10 relaxation of a slab in our DFT code, 3 runs (40 to 100 atoms): 55 to 459 s each on 16 vCPUs (AMD EPYC, Intel Xeon).", "r²SCAN+rVV10 single point of a slab in our DFT code, 3 runs (40 to 100 atoms): 39 to 417 s each on 16 vCPUs (AMD EPYC, Intel Xeon)."]}